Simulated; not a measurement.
{"formula": "La2ZnSe4", "space_group": "Fd-3m", "property": "band gap", "method": {"name": "HSE06, without phonons or spin–orbit coupling, but for the values that name the coupling", "program": "dft"}, "notes": ["The change that spin–orbit coupling makes to the gap is from HSE06 made self-consistent with it.", "In our tests on 16 gaps under 4 eV, HSE06 with the coupling was 0.2 eV narrower than measured on average, and it can be 1 eV narrower in an ionic crystal."], "values": {"band_gap_eV": 0.99, "gap_type": "direct", "valence_top_at": "Γ", "conduction_bottom_at": "Γ", "least_direct_gap_eV": 0.99, "band_gap_with_spin_orbit_eV": 0.85, "least_direct_gap_with_spin_orbit_eV": 0.85}, "measured": ["Measured on ZnLa2Se4 (phase not stated): band gap 1.86 eV."], "structure": {"origin_choice": 2, "cell": {"a": 11.884}, "sites": [["La", "16c", 0, 0, 0], ["Zn", "8b", 0.375, 0.375, 0.375], ["Se", "32e", 0.2525, 0.2525, 0.2525]], "relaxed_in": "r²SCAN+rVV10", "starting_structure": "a guess, made by putting other elements into a known structure and scaling its cell"}, "ground_state": {"method": "r²SCAN+rVV10", "program": "dft", "energy_above_hull_meV_per_atom": 192, "band_gap_eV": 0.64, "magnetic_order": "none"}, "notes_on_the_results": {"on_the_method": {"known_error": "In our tests on 27 semiconductors to which it gave under 1 eV, HSE06 missed the measured gap by 0.2 eV on average."}}, "run_times": {"this_property": ["HSE06 single point (14 atoms, 4×4×4 k-mesh): 35 s on 16 vCPUs (AMD EPYC).", "r²SCAN+SOC single point with band energies (14 atoms, 3×3×3 k-mesh, with a search for the band edges over many further k-points): 21 s on 16 vCPUs (AMD EPYC).", "HSE06 single point with band energies (14 atoms, 3×3×3 k-mesh, bands at 3 k-points): 46 s on 16 vCPUs (AMD EPYC).", "HSE06+SOC single point (14 atoms, 3×3×3 k-mesh): 2.0 min on 32 vCPUs (AMD EPYC).", "r²SCAN single point, 2 runs (14 atoms): 12 s (3×3×3 k-mesh) and 13 s (5×5×5 k-mesh) on 4 vCPUs (AMD EPYC).", "r²SCAN single point with band energies, 2 runs (14 atoms, 4×4×4 k-mesh): 14 s (bands at 2 k-points) and 25 s (bands at 32 k-points) on 4 vCPUs (AMD EPYC).", "Together these used 95 vCPU-minutes."]}}